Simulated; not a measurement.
{"property": "cleavage with guests", "host": "Ru", "host_structure": "hcp", "plane": "(0 0 0 1)", "guest": "Ni on Ru sites", "coverage": "3.95 per nm², which is 1 in 4 of the plane's own cells", "series": ["The cleavage of hcp Ru on (0 0 0 1), with guests on Ru sites, 1 in 4 cells", "The cleavage of hcp Ru on (0 0 0 1), with Ni on Ru sites"], "definition": "The guests lie in an ordered sheet at the cut. The work of separation is the energy to part the crystal at a cut, per unit area, and so is the sum of the two new faces' energies. The rigid one moves the two sides apart with no atom relaxed, and the traction is its slope with the opening. The relaxed work's change for each guest is the guest's energy on the new face less that in the crystal, which is the segregation energy in Rice and Wang's theory of embrittlement. A negative one weakens the crystal. The number of guests is fixed, as in a fast fracture, and every cell is neutral. The relaxed work takes them from their lowest form in the crystal to their lowest on a face, and the rigid one parts the crystal as it has relaxed around them. The rigid values are those of one cut. The cut one layer further along, or one that leaves the guests on the other half, can be weaker. Other defects of the same atoms in the crystal, such as an interstitial guest beside a vacancy, weren't searched, and may be lower. The z axis is the plane's normal, so a slab's upper face is (0 0 0 1).", "method": "r²SCAN in VASP 6.6.1 (a patched build), on 32 sites that are 17.0 Å thick, in a cell of 5.41 × 5.41 Å at 60°, with about 12.5 Å of vacuum once they're apart. The learned potential PET-MAD ranked the plane's cuts, of which r²SCAN's lowest was taken, and searched the clean faces for a reconstruction in this cell. It then relaxed the guest from the faces' outermost Ru sites, and from each sort of Ru site in the crystal, in 22 relaxations. r²SCAN relaxed the lowest forms, and every value and structure here is DFT's. In the crystal the plane's lattice and the cell's lean were held, and its height relaxed on the coarser mesh, so the traction at no opening isn't quite zero. Moments were tried with the guest in the crystal and on a face. In the guest's relaxations, the host's own atoms were given moments only on a face whose clean form has some. Proposed forms in which a layer peels off, or a whole dense plane of a clean face slides onto other sites, were left out, since in a metastable crystal they begin another phase. The slab's middle, with 8 of its atoms, was held as in the crystal. The rest was relaxed on 25 k-points, and the energy is on 75 k-points, with Methfessel–Paxton smearing of 0.16 eV and, where its faces differ, a dipole correction. A relaxation had that only if the slab has a gap and its two vacuum levels differ by over 1 eV. The closed cell has the same points in the plane, and its cut was opened by lengthening its third vector, with fewer points along that as it opens, which can move the curve's tail by up to 3% of the work. All values are from plane waves to 600 eV and the PAW datasets Ru_sv_GW and Ni_sv_GW. Stresses were corrected for the basis's Pulay stress. Moments, parallel on each face, were tried on any d elements among the atoms that lose bonds. A magnetic state is given if it's over 4 meV lower, so where moments are just setting in, a traction can be too high by a few per cent of the peak. PBEsol, RPBE and r²SCAN+rVV10 repeated the key energies, and the traction at r²SCAN's peak, as single points on its structures, strained to their own lattices, but for r²SCAN+rVV10, which is on r²SCAN's. The other functionals had the starting moments of r²SCAN's magnetic states, and tried no others. Bader's charges are from critic2. Neighbours are listed out to 3.22 Å, or to 1.22 times the nearest one's distance if that is more, and gaps are those on the k-mesh. There is no spin–orbit coupling, zero-point motion or temperature.", "known_errors": "On the cases calculated so far, the main method missed its check against published measurements, most of them taken from abstracts or at second hand: against solutes' measured enthalpies of segregation to elements' surfaces, the sign was right in 63 of 69. The size was off by 85% (0.33 eV) at the median of 30, and typically 1.7 times the measured one, and the order was right in 87% of the pairs whose measurements differ by over 30%. In a few tests, a finer k-mesh, a thicker slab or single points in a second code, our DFT code, moved a guest's change in the relaxed work by about 0.01 eV, or under 1% of its cell's work. A harder search of 9 random cases moved none by over 0.01 eV. Those forms are included, but a face, or a guest on a site, may have a lower one too. The changes in the rigid work and the traction depend far more on the guest's form, and on how it lies to the cut: with N in AlN, two equally low forms give the first as 0.0 and −1.0 eV. ", "change_in_the_relaxed_work_eV_per_guest": {"r2SCAN": -0.53, "PBEsol": -0.57, "RPBE": -0.54, "r2SCAN+rVV10": -0.54}, "agreement_on_that_change": "The methods agree on the sign. They span 0.04 eV, or 7% of their mean size.", "change_in_the_relaxed_work_percent": {"r2SCAN": -5.9, "PBEsol": -6.0, "RPBE": -6.9, "r2SCAN+rVV10": -5.3}, "change_in_the_rigid_work_eV_per_guest": {"r2SCAN": -0.61, "PBEsol": -0.64, "RPBE": -0.62, "r2SCAN+rVV10": -0.64}, "change_in_the_peak_traction_percent": {"r2SCAN": -5.5, "PBEsol": -5.4, "RPBE": -6.5, "r2SCAN+rVV10": -5.3}, "agreement_on_the_traction's_change": "The methods agree on the sign. They span 1.2 percentage points, or 21% of their mean size.", "relaxed_work_of_separation_J_per_m2": {"with_guests": {"r2SCAN": 5.4, "PBEsol": 5.76, "RPBE": 4.53, "r2SCAN+rVV10": 6.18}, "clean": {"r2SCAN": 5.74, "PBEsol": 6.12, "RPBE": 4.87, "r2SCAN+rVV10": 6.53}}, "peak_traction_GPa": {"with_guests": {"r2SCAN": 37.4, "PBEsol": 39.8, "RPBE": 32.7, "r2SCAN+rVV10": 39.8}, "clean": {"r2SCAN": 39.6, "PBEsol": 42.1, "RPBE": 34.9, "r2SCAN+rVV10": 42.0}}, "cut": {"bonds_broken_in_the_cell": "12 Ru–Ru of 2.64 Å", "outermost_atoms": "4 Ru on both faces", "gap_between_its_atomic_planes_ang": 2.13}, "perfect_crystal_r2SCAN": {"space_group": "P6_3/mmc (194)", "conventional_cell_to_which_the_indices_refer": {"a_ang": 2.704, "c_ang": 4.26, "gamma": 120.0}, "atoms": [{"element": "Ru", "neighbours_ang": "6 Ru at 2.641, 6 Ru at 2.704", "bader_charge_e": 0.0}]}, "guest_in_the_crystal_r2SCAN": {"distance_from_the_cut's_middle_ang": 1.06, "neighbours_ang": "6 Ru at 2.618, 6 Ru at 2.704", "bader_charge_e": 0.02, "expansion_along_the_normal_on_the_coarser_mesh_ang": -0.1, "that_on_the_finer_mesh_estimated_from_its_remaining_stress_ang": -0.04, "starts_on_the_coarser_mesh": [{"start": "one of the search's", "ended": "as the one given"}], "structure": {"cell_ang": [[5.408, 0.0, 0.0], [2.704, 4.684, 0.0], [0.0, 0.0, 16.94]], "atoms_ang": ["Ru -1.352 -0.760 1.057", "Ru -1.352 0.781 3.174", "Ru -1.352 -0.782 5.291", "Ru -1.352 0.781 7.411", "Ru -1.352 -0.782 9.531", "Ru -1.352 0.781 11.648", "Ru -1.352 -0.760 13.765", "Ru -0.018 1.551 1.057", "Ru 0.004 3.120 3.163", "Ru 0.001 1.562 5.291", "Ru 0.002 3.121 7.411", "Ru 0.001 1.562 9.531", "Ru 0.004 3.120 11.660", "Ru -0.018 1.551 13.765", "Ru -0.001 3.123 15.881", "Ru 1.352 -0.781 1.052", "Ru 1.352 0.785 3.163", "Ru 1.352 -0.781 5.280", "Ru 1.352 0.783 7.411", "Ru 1.352 -0.781 9.543", "Ru 1.352 0.785 11.660", "Ru 1.352 -0.781 13.771", "Ru 1.352 0.780 15.881", "Ru 2.722 1.551 1.057", "Ru 2.701 3.120 3.163", "Ru 2.703 1.562 5.291", "Ru 2.702 3.121 7.411", "Ru 2.703 1.562 9.531", "Ru 2.701 3.120 11.660", "Ru 2.722 1.551 13.765", "Ru 2.705 3.123 15.881", "Ni -1.352 0.781 15.881"]}}, "guest_on_a_face_r2SCAN": {"face": "upper", "height_over_the_host's_outermost_atom_ang": -0.01, "neighbours_ang": "3 Ru at 2.544, 6 Ru at 2.704", "bader_charge_e": -0.01, "work_function_eV": {"upper_face": 4.91, "lower_face": 5.0}, "starts_on_the_coarser_mesh": [{"start": "one of the search's", "ended": "as the one given"}], "structure": {"cell_ang": [[5.408, 0.0, 0.0], [2.704, 4.684, 0.0], [0.0, 0.0, 27.4]], "atoms_ang": ["Ru -1.351 -0.783 6.334", "Ru -1.351 0.780 8.382", "Ru -1.351 -0.780 10.514", "Ru -1.351 0.780 12.641", "Ru -1.351 -0.781 14.771", "Ru -1.351 0.780 16.894", "Ru -1.351 -0.760 19.021", "Ru 0.003 1.562 6.334", "Ru 0.000 3.123 8.378", "Ru 0.001 1.561 10.514", "Ru 0.001 3.122 12.641", "Ru 0.001 1.561 14.771", "Ru 0.002 3.122 16.894", "Ru -0.017 1.551 19.021", "Ru 0.016 3.113 21.056", "Ru 1.353 -0.781 6.335", "Ru 1.353 0.779 8.378", "Ru 1.353 -0.781 10.518", "Ru 1.353 0.780 12.641", "Ru 1.353 -0.781 14.771", "Ru 1.353 0.781 16.894", "Ru 1.353 -0.781 19.016", "Ru 1.353 0.798 21.056", "Ru 2.703 1.562 6.334", "Ru 2.706 3.123 8.378", "Ru 2.706 1.561 10.514", "Ru 2.705 3.122 12.641", "Ru 2.705 1.561 14.771", "Ru 2.705 3.122 16.894", "Ru 2.723 1.551 19.021", "Ru 2.690 3.113 21.056", "Ni -1.351 0.780 21.046"]}}, "clean_slab_r2SCAN": {"work_function_eV": 4.99, "largest_move_from_the_crystal's_sites_ang": 0.09}, "rigid_opening_with_guests_r2SCAN": {"columns": ["opening_ang", "energy_J_per_m2", "traction_GPa"], "rows": ["0 | 0.0 | -0.33", "0.25 | 0.46 | 30.9", "0.45 | 1.154 | 37.1", "0.52 | 1.415 | 37.4", "0.65 | 1.896 | 36.6", "0.9 | 2.758 | 32.1", "1.4 | 4.049 | 19.9", "2.2 | 5.052 | 7.17", "apart | 5.531 | –"]}, "rigid_opening_clean_r2SCAN": {"columns": ["opening_ang", "energy_J_per_m2", "traction_GPa"], "rows": ["0 | 0.0 | 0.15", "0.25 | 0.514 | 33.9", "0.45 | 1.261 | 39.5", "0.5 | 1.456 | 39.6", "0.65 | 2.04 | 38.6", "0.9 | 2.95 | 34.0", "1.4 | 4.334 | 21.6", "2.2 | 5.421 | 7.57", "apart | 5.916 | –"]}, "run_times": ["r²SCAN relaxation of the crystal, in VASP (2 atoms): 491 s on 16 vCPUs (AMD EPYC).", "a search of cuts and their faces on the learned potential PET-MAD (8 atoms): 147 s on 16 vCPUs (AMD EPYC).", "r²SCAN relaxation of a slab, in VASP (8 atoms): 353 s on 16 vCPUs (AMD EPYC).", "r²SCAN trial of moments, in VASP (8 atoms): 485 s on 16 vCPUs (AMD EPYC).", "r²SCAN relaxation of a slab, from a shake, in VASP (8 atoms): 817 s on 16 vCPUs (AMD EPYC).", "a search of faces in a wider cell on the learned potential PET-MAD (32 atoms): 318 s on 16 vCPUs (AMD EPYC).", "r²SCAN relaxation of a slab, in VASP, 2 runs (32 atoms): 569 to 2,482 s each on 32 vCPUs (AMD EPYC).", "r²SCAN trial of moments, in VASP, 3 runs (32 atoms): 2,455 to 3,868 s each on 32 vCPUs (AMD EPYC).", "r²SCAN relaxation of a slab, from a shake, in VASP (32 atoms): 7,187 s on 32 vCPUs (AMD EPYC).", "a search of a guest's sites on the learned potential PET-MAD (32 atoms): 85 s on 16 vCPUs (AMD EPYC).", "r²SCAN single point of the closed cell, in VASP, 3 runs (32 atoms): 388 to 1,603 s each on 32 vCPUs (AMD EPYC, Intel Xeon).", "r²SCAN single point of a slab, in VASP, 4 runs (32 atoms): 1,122 to 20,412 s each on 32 vCPUs (AMD EPYC).", "r²SCAN single point of a partly opened cut, in VASP, 14 runs (32 atoms): 675 to 2,876 s each on 32 vCPUs (AMD EPYC, Intel Xeon).", "PBEsol relaxation of the crystal, in VASP (2 atoms): 73 s on 16 vCPUs (AMD EPYC).", "PBEsol single point of the closed cell, in VASP, 2 runs (32 atoms): 603 to 931 s each on 32 vCPUs (AMD EPYC).", "PBEsol single point of a slab, in VASP, 4 runs (32 atoms): 513 to 1,091 s each on 32 vCPUs (AMD EPYC).", "PBEsol single point of a partly opened cut, in VASP, 2 runs (32 atoms): 635 to 1,122 s each on 32 vCPUs (AMD EPYC).", "RPBE relaxation of the crystal, in VASP (2 atoms): 80 s on 16 vCPUs (AMD EPYC).", "RPBE single point of the closed cell, in VASP, 2 runs (32 atoms): 591 to 728 s each on 32 vCPUs (AMD EPYC).", "RPBE single point of a slab, in VASP, 4 runs (32 atoms): 513 to 1,019 s each on 32 vCPUs (AMD EPYC).", "RPBE single point of a partly opened cut, in VASP, 2 runs (32 atoms): 778 to 788 s each on 32 vCPUs (AMD EPYC, Intel Xeon).", "r²SCAN+rVV10 single point of the closed cell, in VASP, 2 runs (32 atoms): 766 to 1,540 s each on 32 vCPUs (AMD EPYC).", "r²SCAN+rVV10 single point of a slab, in VASP, 4 runs (32 atoms): 769 to 1,491 s each on 32 vCPUs (AMD EPYC, Intel Xeon).", "r²SCAN+rVV10 single point of a partly opened cut, in VASP, 2 runs (32 atoms): 1,291 to 1,522 s each on 32 vCPUs (AMD EPYC, Intel Xeon).", "r²SCAN relaxation of the crystal with its guest, in VASP (32 atoms): 3,268 s on 32 vCPUs (AMD EPYC)."]}